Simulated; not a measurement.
{"formula": "LaPtAgSn2", "space_group": "P4/nmm", "property": "Bader charges", "method": {"name": "r²SCAN, with Bader's analysis of the density", "program": "our DFT code", "known_error": "In our tests on over 100 crystals, our DFT code's and VASP's mean charges of an element differed by 0.01 e in the median, and by about 0.3 e at most, in perchlorates, where our DFT code's match a calculation with all the electrons."}, "notes": ["Sites are numbered by element in the order of the structure's list, and are given only where an element's atoms differ by 0.05 e or more.", "A Bader charge is not an oxidation state: in a salt it's usually smaller, and in an alloy it also counts how the atoms share the space.", "Our own script averages the atoms' charges, and gives any maximum of the density on a bond between two like atoms of a non-metal or metalloid to those atoms.", "Electrons between the atoms, as in an electride, count as an atom's unless the density has a maximum there.", "The values leave out spin–orbit coupling."], "values": {"mean_charges_e": {"La": 1.6, "Pt": -1.52, "Ag": -0.45, "Sn": 0.18}, "charges_of_unlike_sites_e": {"Sn1": 0.5, "Sn2": -0.13}, "mean_basin_volumes_Å3": {"La": 23.9, "Pt": 26.4, "Ag": 22.6, "Sn": 22.5}}, "structure": {"origin_choice": 2, "cell": {"a": 4.599, "c": 11.136}, "sites": [["La", "2c", 0.25, 0.25, 0.2546], ["Pt", "2c", 0.25, 0.25, 0.6226], ["Ag", "2a", 0.75, 0.25, 0], ["Sn", "2b", 0.75, 0.25, 0.5], ["Sn", "2c", 0.25, 0.25, 0.858]], "relaxed_in": "r²SCAN", "starting_structure": "a guess, made by putting other elements into another crystal's structure, and relaxing or resizing it with learned potentials"}, "ground_state": {"method": "r²SCAN", "program": "our DFT code", "energy_above_hull_meV_per_atom": 0, "magnetic_order": "none"}, "run_times": {"this_property": ["Our DFT code, r²SCAN single point with Bader charges (10 atoms, 384 k-points): 29 s on 4 vCPUs (AMD EPYC)."]}}